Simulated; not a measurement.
{"formula": "MgThN2", "space_group": "Pnma", "property": "effective masses", "method": {"name": "r²SCAN without spin–orbit coupling or phonons, as the bare bands' conductivity masses, averaged over each edge's carriers at 300 K", "program": "The DFT code and BoltzTraP2 26.3.1", "known_error": "We have no test on the bands of thorium, whose masses depend strongly on the functional."}, "notes": ["A carrier's mass is the harmonic mean over directions.", "The distance to the next band is the least at one k-point, among the states within 0.1 eV of the edge.", "In reality an actinide's 5f bands are much changed by spin–orbit coupling and by correlation, which are left out, so the figures for any edge that is made of them are only a rough guide.", "Coordinates of k are in the reciprocal axes of the conventional cell."], "structure": {"cell": {"a": 5.778, "b": 3.419, "c": 11.246}, "sites": [["Mg", "4c", 0.102, 0.25, 0.1012], ["Th", "4c", 0.398, 0.25, 0.8562], ["N", "4c", 0.2471, 0.25, 0.511], ["N", "4c", 0.3665, 0.25, 0.2497]], "relaxed_in": "r²SCAN", "starting_structure": "a guess, made by putting other elements into another crystal's structure, and relaxing or resizing it with learned potentials"}, "values": {"electron_mass_mₑ": 0.58, "electron_masses_by_direction_mₑ": {"along b": 0.45, "along c": 0.54, "along a": 0.89}, "electron_density_of_states_mass_mₑ": 0.6, "effective_density_of_conduction_states_at_300_K_per_cm3": 1.2e+19, "conduction_bottom_at": "Γ", "distance_to_the_next_conduction_band_eV": 0.83, "hole_mass_mₑ": 1.2, "hole_masses_by_direction_mₑ": {"along a": 0.55, "along b": 2.6, "along c": 3.4}, "hole_density_of_states_mass_mₑ": 2.4, "effective_density_of_valence_states_at_300_K_per_cm3": 9.1e+19, "valence_top_at": "near k = (0, 0.45, 0)", "distance_to_the_next_valence_band_eV": 0.0}, "ground_state": {"method": "r²SCAN", "program": "dft", "energy_above_hull_meV_per_atom": 0, "magnetic_order": "none"}, "notes_on_the_results": {"notes": ["The remaining notes are on the crystal's structure and ground state.", "At its size, the gap in r²SCAN is typically 20 to 40% too narrow, by our tests, and can be under half the real one."]}, "run_times": {"this_property": ["r²SCAN single point with band energies, 6 runs (16 atoms, 96 k-points): from 10 s (bands at 64 k-points) to 24 s (bands at 242 k-points) on 16 vCPUs, summing to 87 s.", "r²SCAN single point with band energies (16 atoms, 96 k-points, bands at 1 k-point): 21 s on 4 vCPUs (Intel Xeon).", "BoltzTraP2, band interpolation and Boltzmann transport (16 atoms, 7 bands, 571 irreducible k-points): 17 s on 4 vCPUs (Intel Xeon).", "Together these used 26 vCPU-minutes."]}}